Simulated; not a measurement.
{"material": "R-3m NaYS₂(0001) on P-1 In₄Sn₃O₁₂(001)", "family": "junctions of semiconductors and insulators", "design": {"substrate": "In4Sn3O12", "film": "NaYS2", "fit": 1}, "method": "One abrupt interface between two stoichiometric slabs in vacuum, at 0 K, with the film strained to the substrate. Indices are on the axes of each space group's standard setting. Each crystal was relaxed beforehand in r²SCAN+rVV10 in VASP. The learned potential PET-MAD ranked its faces and endings, and with D3 chose the arrangement, and but for magnetic metals and some other magnets set the film's thinning and inner displacements and each slab's far face, which DFT holds as they are. r²SCAN+rVV10 in our DFT code (PAW, 480 eV, dipole correction) relaxed up to 6 Å on each side of the interface, and the same atoms of each slab alone, for up to three pairs of endings. The values are those of the pair with the highest work of separation less the cost of its two cuts, which is the potential's less what the bare slabs gain in DFT. Band edges are those of the unstrained bulk crystals in HSE06, plus any spin–orbit shift from r²SCAN in VASP, lined up by the atoms' potentials in each slab's middle, and followed to the interface along any field there.", "check_against_measurements": {"summary": "The valence offsets were compared with published measurements on 103 pairs, whatever face was measured, and the conduction offsets on 40, many of them derived from measured gaps. They were 0.91 and 0.93 eV off (root mean square). Half of the valence offsets were within 0.38 eV, but 19 missed by over 1 eV, and the worst by 3.9 eV. Sorted afterwards, those with a face that is said to be made neutral by a partly filled plane, or with a warning of a field, did no better than predicting no change, and those with a gap of over 6 eV were about 1.2 eV off. The work and the dipole are unchecked. About a fifth of the library was added after this comparison: most of its magnets, ordered alloys and semimetals, every crystal of over 24 atoms, and those with Pr, Nd or a noble gas.", "properties": {"valence offset": {"bar": "missed, with a mean error in a change of 0.92 eV, against a bar of 0.35 and 1.76 for predicting no change", "least_change_taken_as_resolved": "0.95 eV"}, "conduction offset": {"bar": "missed, with a mean error in a change of 0.70 eV, against a bar of 0.35 and 1.42 for predicting no change", "least_change_taken_as_resolved": "0.95 eV"}}}, "known_limit": "Our DFT code often warns that a k-mesh, which is shifted off Γ, lacks the crystal's symmetry. For 107 bulk crystals with that warning, the HSE06 gaps were within 0.1 eV of VASP's. Its effect on the slabs is untested.", "warnings": ["Only those faces of In₄Sn₃O₁₂ that have small cells were tried, so it may have one of lower energy.", "In₄Sn₃O₁₂ is an ordered cell, which stands for a crystal whose mixed atoms are usually disordered.", "Nothing tests how far the two crystals would react in time, or whether this interface could be grown. Other faces, endings or oxygen contents can give very different values."], "caution": "Some of these results are doubtful; see the notes after them.", "substrate": {"formula": "In4Sn3O12", "space_group": "P-1", "lattice_lengths_A": [6.178, 6.266, 12.492], "face": "(001)", "cells_in_the_ending": 1, "outer_planes_before_relaxing": "InO, O at 0.5 Å, SnO at 1.3 Å, InO₂ at 1.9 Å (the cut goes through a plane of InO₂, and leaves it partly filled, with InO)", "on_the_relaxed_bare_face": "each element's outermost atom lies at a depth of 0.0 Å for O, 0.6 Å for In and 1.4 Å for Sn", "hse06_gap_eV": 2.78, "r2scan_rvv10_gap_without_spin_orbit_coupling_eV": 1.78, "spin_orbit_coupling_included": true, "bare_ionisation_energy_eV": 8.51, "bare_electron_affinity_eV": 5.73}, "film": {"formula": "NaYS2", "space_group": "R-3m", "lattice_lengths_A": [3.959, 3.959, 19.667], "face": "(0001)", "cells_in_the_ending": 2, "outer_planes_before_relaxing": "Na, S₂ at 1.8 Å", "on_the_relaxed_bare_face": "each element's outermost atom lies at a depth of 0.0 Å for Na, 1.3 Å for S and 2.8 Å for Y", "note": "The lattice lengths are the unstrained crystal's, and the bare levels the strained film's.", "hse06_gap_eV": 3.18, "r2scan_rvv10_gap_without_spin_orbit_coupling_eV": 2.63, "spin_orbit_coupling_included": true, "bare_ionisation_energy_eV": 4.16, "bare_electron_affinity_eV": 0.98}, "fit": "8 cells of NaYS₂(0001) on 3 of In₄Sn₃O₁₂(001), with [11-20] along [110], in 114.6 Å² and 324 atoms; the film is strained by +4.0% and +1.5% in the plane and −2.1% along its normal", "values": {"valence_offset_eV": 1.83, "conduction_offset_eV": 2.23, "work_of_separation_J_per_m2": 0.87, "shortest_distance_across_A": 2.19, "interface_dipole_eV": -2.52, "alignment": "staggered (type II), with the lower conduction edge in In₄Sn₃O₁₂ and the higher valence edge in NaYS₂"}, "standard_errors": {"work_of_separation_J_per_m2": 0.07, "valence_offset_eV": 0.16, "conduction_offset_eV": 0.16, "interface_dipole_eV": 0.28, "shortest_distance_across_A": 0.04}, "definitions": {"valence_offset_eV": "The film's valence edge less the substrate's.", "conduction_offset_eV": "The film's conduction edge less the substrate's.", "work_of_separation_J_per_m2": "The energy to part the interface into two relaxed slabs, with the film still strained.", "shortest_distance_across_A": "The shortest distance between an atom of the substrate and one of the film.", "interface_dipole_eV": "How far joining raises the film's levels against the substrate's, from where a common vacuum level puts them.", "standard_errors": "Rough allowances for tied endings, a field in a slab, charge in r²SCAN's bands or a semimetal's gap on the k-mesh. They aren't statistical, and leave out the method's own error."}, "search": ["the learned potential PET-MAD, with D3's dispersion, relaxed 48 placings of 3 pairs of endings, and has a work of separation of 0.93 J/m² for this one", "In₄Sn₃O₁₂ ends, before relaxing and in one cell of its face, in InO, O at 0.5 Å, SnO at 1.3 Å, InO₂ at 1.9 Å (the cut goes through a plane of InO₂, and leaves it partly filled, with InO)", "NaYS₂(0001) is made neutral by a partly filled outer plane, and ends, before relaxing and in 2 cells of its face, in Na, S₂ at 1.8 Å"], "other_endings": ["in the same DFT with In₄Sn₃O₁₂ ending in SnO₂, InO at 0.6 Å, O at 1.4 Å, InO at 1.9 Å, which ranks 0.02 J/m² behind: valence offset +2.01 eV, conduction offset +2.41 eV, dipole −2.00 eV and work of separation 0.73 J/m², with a bare ionisation energy of 8.17 eV for In₄Sn₃O₁₂ and Na–O nearest across (its joined cell's furthest atom, of Na, moved 2.71 Å; less sure, for a rearranged joined cell)", "in the same DFT with In₄Sn₃O₁₂ ending in InO₂, SnO at 0.7 Å, O at 1.5 Å, InO at 1.9 Å, which ranks 0.04 J/m² behind: valence offset +2.15 eV, conduction offset +2.55 eV, dipole −1.96 eV and work of separation 0.84 J/m², with a bare ionisation energy of 8.27 eV for In₄Sn₃O₁₂ and Na–O nearest across (its joined cell's furthest atom, of Na, moved 3.65 Å; less sure, for a rearranged joined cell)", "another pair of endings ties with the first, in this ranking or in the potential's alone, so its values could have come first"], "bonding": "shortest distance across 2.19 Å (Na–O, the film's atom first); contacts within 1.17 times their covalent radii and 0.7 Å of both atoms' shortest: Na–O 7.9 per nm² at 2.19–2.69 Å, S–In 2.6 per nm² at 2.59–2.71 Å", "structure": {"cell_A": [[5.167, 6.184, 0.0], [-13.366, 6.184, 0.0], [0.0, 0.0, 57.6]], "symbols": "O Sn O O In O In O Sn O O O O Sn O In O In O O Sn O O In O O Sn In O O O O In Sn O O In O O Sn O O In O In O Sn O O O O Sn O In O In O O Sn O O In O O Sn In O O O O In Sn O O In O O Sn O O In O In O Sn O O O O Sn O In O In O O Sn O O In O O Sn In O O O O In Sn O O In O O Sn O O In O In O Sn O O O O Sn O In O In O O Sn O O In O O Sn In O O O O In Sn O O In O O Sn O O In O In O Sn O O O O Sn O In O In O O Sn O O In O O Sn In O O O O In Sn O O In O O Sn O O In O In O Sn O O O O Sn O In O In O O Sn O O In O O Sn In O O O O In Sn O O In O Na S S Y Y S S Na Na S S Y Y S S Na Na S S Y Y S S Na Na S S Y Y S S Na Na S S Y Y S S Na Na S S Y Y S S Na Na S S Y Y S S Na Na S S Y Y S S Na Na S S Y Y S S Na Na S S Y Y S S Na Na S S Y Y S S Na Na S S Y Y S S Na", "substrate_atoms": 228, "positions_from_the_learned_potential_A": [[-9.26, 6.32, 7.06], [-3.0, 8.09, 7.81], [-7.56, 3.78, 7.96], [-4.88, 8.78, 7.84], [-9.96, 4.72, 8.24], [-11.8, 5.73, 8.62], [-5.89, 7.66, 9.4], [-1.86, 7.79, 9.44], [-7.79, 10.64, 9.8], [-8.8, 5.1, 9.97], [-5.99, 9.73, 10.06], [-4.29, 7.72, 10.92], [-6.66, 6.22, 11.03], [-2.49, 6.83, 11.16], [-7.44, 3.48, 11.56], [-4.44, 9.8, 11.61], [-9.84, 5.56, 12.4], [-5.51, 6.76, 12.71], [-5.78, 8.9, 12.98], [-1.88, 7.4, 13.04], [-7.69, 9.38, 13.48], [-7.47, 11.39, 13.86], [-3.45, 9.75, 14.11], [-8.81, 5.77, 14.3], [-4.48, 7.01, 14.62], [-6.87, 9.11, 15.37], [-4.79, 8.86, 15.42], [-11.94, 5.59, 15.91], [-10.05, 4.69, 16.08], [-1.66, 6.21, 16.09], [-5.54, 7.51, 16.98], [-3.33, 9.03, 16.98], [-1.44, 8.13, 17.16], [-8.59, 4.86, 17.64], [-7.51, 10.79, 17.7], [-2.72, 6.71, 18.45], [-4.57, 7.95, 18.77], [-4.76, 10.16, 18.96], [-6.92, 8.52, 19.2], [-6.7, 10.53, 19.58], [-5.32, 6.32, 20.02], [-7.59, 4.83, 20.09], [-1.69, 6.97, 20.36], [-3.55, 8.16, 20.67], [-3.77, 10.1, 21.44], [-5.95, 10.27, 21.5], [-4.7, 6.85, 21.95], [-6.71, 7.51, 22.05], [-9.05, 6.0, 22.1], [-7.41, 3.95, 23.05], [-4.58, 8.62, 23.09], [-6.59, 9.29, 23.2], [-11.52, 5.86, 23.64], [-7.52, 6.03, 23.71], [-1.57, 7.97, 24.48], [-3.43, 9.17, 24.79], [-8.87, 5.13, 25.05], [-5.98, 9.81, 25.12], [-10.78, 5.61, 25.55], [-4.31, 7.58, 26.01], [-12.72, 6.01, 26.12], [-6.76, 8.23, 26.36], [-2.48, 9.42, 26.78], [-9.94, 5.19, 27.43], [-7.9, 5.16, 27.32], [-3.74, 8.06, 28.15], [-1.89, 7.09, 28.0], [-5.77, 8.63, 28.14], [-3.73, 9.74, 29.63], [-7.55, 11.37, 28.84], [-5.63, 10.61, 29.22], [-6.51, 7.32, 29.61], [-4.56, 6.68, 29.71], [-6.81, 9.23, 30.46], [-7.42, 4.31, 30.88], [-1.57, 6.23, 30.97], [3.1, 6.32, 7.06], [-9.17, 8.09, 7.81], [-8.57, 9.96, 7.96], [-11.06, 8.78, 7.84], [2.4, 4.72, 8.24], [0.56, 5.73, 8.62], [-12.07, 7.66, 9.4], [-8.04, 7.79, 9.44], [-0.6, 4.45, 9.8], [3.56, 5.1, 9.97], [1.19, 3.54, 10.06], [-10.47, 7.72, 10.92], [-12.84, 6.22, 11.03], [-8.67, 6.83, 11.16], [-8.45, 9.67, 11.56], [2.75, 3.62, 11.61], [2.52, 5.56, 12.4], [-11.69, 6.76, 12.71], [1.41, 2.71, 12.98], [-8.06, 7.4, 13.04], [-0.5, 3.19, 13.48], [-0.28, 5.2, 13.86], [-9.63, 9.75, 14.11], [3.54, 5.77, 14.3], [-10.65, 7.01, 14.62], [0.32, 2.93, 15.37], [-10.96, 8.86, 15.42], [0.42, 5.59, 15.91], [2.31, 4.69, 16.08], [-7.84, 6.21, 16.09], [-11.72, 7.51, 16.98], [-9.51, 9.03, 16.98], [-7.62, 8.13, 17.16], [3.76, 4.86, 17.64], [-0.33, 4.61, 17.7], [-8.9, 6.71, 18.45], [-10.74, 7.95, 18.77], [2.43, 3.97, 18.96], [0.27, 2.34, 19.2], [0.49, 4.35, 19.58], [-11.49, 6.32, 20.02], [-8.61, 11.01, 20.09], [-7.87, 6.97, 20.36], [-9.73, 8.16, 20.67], [-9.95, 10.1, 21.44], [1.24, 4.09, 21.5], [-10.88, 6.85, 21.95], [0.48, 1.33, 22.05], [3.3, 6.0, 22.1], [-8.42, 10.14, 23.05], [-10.76, 8.62, 23.09], [0.6, 3.1, 23.2], [0.83, 5.86, 23.64], [4.83, 6.03, 23.71], [-7.74, 7.97, 24.48], [-9.6, 9.17, 24.79], [3.49, 5.13, 25.05], [1.21, 3.63, 25.12], [1.58, 5.63, 25.52], [-10.49, 7.58, 25.99], [-0.38, 6.02, 26.05], [0.42, 2.01, 26.36], [-8.66, 9.43, 26.76], [2.37, 5.31, 27.43], [-8.93, 11.32, 27.38], [-9.9, 8.01, 28.09], [-8.0, 7.15, 28.08], [1.42, 2.4, 28.11], [-9.86, 9.87, 29.35], [-0.52, 5.01, 28.77], [1.5, 4.39, 29.16], [0.66, 1.06, 29.64], [-10.72, 6.71, 29.75], [0.44, 2.96, 30.48], [-8.5, 10.44, 30.84], [-7.37, 6.37, 31.08], [-3.08, 6.32, 7.06], [-1.98, 1.91, 7.81], [-1.38, 3.78, 7.96], [-3.87, 2.6, 7.84], [-3.78, 4.72, 8.24], [-5.62, 5.73, 8.62], [0.29, 7.66, 9.4], [-0.85, 1.6, 9.44], [-6.78, 4.45, 9.8], [-2.62, 5.1, 9.97], [-4.98, 3.54, 10.06], [-3.28, 1.54, 10.92], [-0.49, 6.22, 11.03], [3.69, 6.83, 11.16], [-1.26, 3.48, 11.56], [-3.43, 3.62, 11.61], [-3.66, 5.56, 12.4], [0.67, 6.76, 12.71], [-4.77, 2.71, 12.98], [-0.87, 1.21, 13.04], [-6.68, 3.19, 13.48], [-6.45, 5.2, 13.86], [-2.44, 3.56, 14.11], [-2.63, 5.77, 14.3], [1.7, 7.01, 14.62], [-5.86, 2.93, 15.37], [-3.77, 2.67, 15.42], [-5.76, 5.59, 15.91], [-3.87, 4.69, 16.08], [4.52, 6.21, 16.09], [0.64, 7.51, 16.98], [-2.32, 2.85, 16.98], [-0.43, 1.95, 17.16], [-2.41, 4.86, 17.64], [-6.5, 4.61, 17.7], [3.46, 6.71, 18.45], [-3.55, 1.77, 18.77], [-3.75, 3.97, 18.96], [-0.74, 8.52, 19.2], [-5.68, 4.35, 19.58], [0.86, 6.32, 20.02], [-1.42, 4.83, 20.09], [-0.68, 0.78, 20.36], [-2.54, 1.98, 20.67], [-2.76, 3.92, 21.44], [-4.93, 4.09, 21.5], [1.47, 6.85, 21.95], [-0.53, 7.51, 22.05], [-2.87, 6.0, 22.1], [-1.23, 3.95, 23.05], [-3.57, 2.44, 23.09], [-5.58, 3.1, 23.2], [-5.35, 5.86, 23.64], [-1.34, 6.03, 23.71], [-0.55, 1.79, 24.48], [-2.42, 2.99, 24.79], [-2.69, 5.13, 25.05], [-4.97, 3.63, 25.12], [-4.62, 5.61, 25.56], [1.8, 7.61, 25.98], [-6.55, 6.04, 26.09], [-0.58, 8.21, 26.34], [-1.51, 3.17, 26.75], [-3.78, 5.04, 27.41], [-1.77, 5.12, 27.18], [-2.78, 1.73, 28.09], [-0.88, 0.94, 28.11], [-4.8, 2.36, 28.15], [-2.83, 3.25, 29.77], [-6.56, 5.11, 28.85], [-4.63, 4.35, 29.24], [-0.55, 7.26, 29.57], [1.34, 6.56, 29.88], [-5.85, 2.94, 30.53], [-1.25, 4.18, 30.69], [4.65, 6.32, 30.97], [-5.18, 10.69, 50.54], [-3.45, 9.19, 49.15], [-9.98, 6.82, 49.23], [-12.23, 6.09, 47.77], [-8.19, 5.28, 47.67], [-5.27, 10.74, 46.26], [1.57, 2.19, 46.26], [-10.02, 6.85, 44.5], [-3.45, 9.17, 44.5], [-8.21, 5.3, 42.76], [-12.2, 6.08, 42.76], [1.55, 2.21, 41.29], [-5.24, 10.71, 41.29], [-10.02, 6.85, 39.82], [-3.45, 9.17, 39.82], [-12.21, 6.08, 38.08], [-8.22, 5.3, 38.08], [-5.26, 10.77, 36.42], [1.61, 2.26, 36.27], [-3.52, 9.12, 35.03], [-10.0, 6.82, 34.84], [-12.12, 6.09, 33.47], [-8.28, 5.07, 33.42], [-3.7, 6.81, 31.84], [0.21, 6.05, 50.54], [1.94, 4.55, 49.15], [-4.59, 2.18, 49.23], [-1.67, 7.64, 47.77], [2.36, 6.83, 47.67], [0.12, 6.1, 46.26], [-6.4, 3.74, 46.26], [-4.63, 2.21, 44.5], [1.95, 4.53, 44.5], [2.35, 6.85, 42.76], [-1.64, 7.62, 42.76], [-6.42, 3.76, 41.29], [0.15, 6.08, 41.29], [-4.63, 2.21, 39.82], [1.94, 4.53, 39.82], [-1.65, 7.62, 38.08], [2.34, 6.85, 38.08], [0.18, 6.03, 36.39], [-6.44, 3.82, 36.47], [1.98, 4.56, 34.82], [-4.66, 2.31, 35.04], [-1.71, 7.69, 33.71], [2.3, 6.94, 33.64], [0.14, 6.43, 32.34], [-7.77, 7.59, 50.54], [-6.04, 6.1, 49.15], [-7.39, 9.91, 49.23], [-9.65, 9.19, 47.77], [-5.61, 8.38, 47.67], [-7.86, 7.65, 46.26], [4.16, 5.28, 46.26], [-7.43, 9.94, 44.5], [-6.03, 6.08, 44.5], [-5.63, 8.4, 42.76], [-9.62, 9.17, 42.76], [4.14, 5.3, 41.29], [-7.83, 7.62, 41.29], [-7.44, 9.94, 39.82], [-6.04, 6.08, 39.82], [-9.62, 9.17, 38.08], [-5.64, 8.4, 38.08], [-7.85, 7.64, 36.29], [4.16, 5.28, 36.3], [-6.05, 6.06, 34.8], [-7.35, 9.94, 34.76], [-9.55, 9.34, 33.15], [-5.58, 8.35, 33.49], [-9.35, 7.15, 31.52], [-2.38, 2.96, 50.54], [-0.64, 1.46, 49.15], [-2.0, 5.27, 49.23], [-4.25, 4.55, 47.77], [-0.22, 3.74, 47.67], [-2.47, 3.01, 46.26], [-3.82, 6.83, 46.26], [-2.04, 5.3, 44.5], [-0.64, 1.44, 44.5], [-0.24, 3.76, 42.76], [-4.22, 4.53, 42.76], [-3.84, 6.85, 41.29], [-2.43, 2.99, 41.29], [-2.05, 5.3, 39.82], [-0.64, 1.44, 39.82], [-4.23, 4.53, 38.08], [-0.24, 3.76, 38.08], [-2.38, 2.98, 36.44], [-3.91, 6.8, 36.47], [-0.57, 1.44, 34.79], [-2.11, 5.32, 34.99], [-4.23, 4.53, 33.46], [-0.41, 3.86, 33.33], [-2.32, 1.37, 31.19]], "relaxed_positions_A": [[-9.26, 6.32, 7.06], [-3.0, 8.09, 7.81], [-7.56, 3.78, 7.96], [-4.88, 8.78, 7.84], [-9.96, 4.72, 8.24], [-11.8, 5.73, 8.62], [-5.89, 7.66, 9.4], [-1.86, 7.79, 9.44], [-7.79, 10.64, 9.8], [-8.8, 5.1, 9.97], [-5.99, 9.73, 10.06], [-4.29, 7.72, 10.92], [-6.66, 6.22, 11.03], [-2.49, 6.83, 11.16], [-7.44, 3.48, 11.56], [-4.44, 9.8, 11.61], [-9.84, 5.56, 12.4], [-5.51, 6.76, 12.71], [-5.78, 8.9, 12.98], [-1.88, 7.4, 13.04], [-7.69, 9.38, 13.48], [-7.47, 11.39, 13.86], [-3.45, 9.75, 14.11], [-8.81, 5.77, 14.3], [-4.48, 7.01, 14.62], [-6.87, 9.11, 15.37], [-4.79, 8.86, 15.42], [-11.94, 5.59, 15.91], [-10.05, 4.69, 16.08], [-1.66, 6.21, 16.09], [-5.54, 7.51, 16.98], [-3.33, 9.03, 16.98], [-1.44, 8.13, 17.16], [-8.59, 4.86, 17.64], [-7.51, 10.79, 17.7], [-2.72, 6.71, 18.45], [-4.57, 7.95, 18.77], [-4.76, 10.16, 18.96], [-6.92, 8.52, 19.2], [-6.7, 10.53, 19.58], [-5.32, 6.32, 20.02], [-7.59, 4.83, 20.09], [-1.69, 6.97, 20.36], [-3.55, 8.16, 20.67], [-3.77, 10.1, 21.44], [-5.95, 10.27, 21.5], [-4.7, 6.85, 21.95], [-6.71, 7.51, 22.05], [-9.05, 6.0, 22.1], [-7.41, 3.95, 23.05], [-4.58, 8.62, 23.09], [-6.59, 9.29, 23.2], [-11.52, 5.86, 23.64], [-7.52, 6.03, 23.71], [-1.57, 7.97, 24.48], [-3.43, 9.17, 24.79], [-8.87, 5.13, 25.05], [-5.98, 9.81, 25.12], [-10.79, 5.61, 25.57], [-4.3, 7.57, 26.0], [-12.74, 5.99, 26.11], [-6.77, 8.23, 26.38], [-2.47, 9.44, 26.76], [-9.91, 5.2, 27.43], [-7.87, 5.16, 27.35], [-3.73, 8.07, 28.15], [-1.87, 7.12, 27.99], [-5.75, 8.66, 28.13], [-3.69, 9.77, 29.58], [-7.48, 11.41, 28.82], [-5.59, 10.64, 29.25], [-6.51, 7.39, 29.65], [-4.57, 6.71, 29.72], [-6.8, 9.29, 30.48], [-7.42, 4.37, 30.89], [-1.51, 6.26, 30.93], [3.1, 6.32, 7.06], [-9.17, 8.09, 7.81], [-8.57, 9.96, 7.96], [-11.06, 8.78, 7.84], [2.4, 4.72, 8.24], [0.56, 5.73, 8.62], [-12.07, 7.66, 9.4], [-8.04, 7.79, 9.44], [-0.6, 4.45, 9.8], [3.56, 5.1, 9.97], [1.19, 3.54, 10.06], [-10.47, 7.72, 10.92], [-12.84, 6.22, 11.03], [-8.67, 6.83, 11.16], [-8.45, 9.67, 11.56], [2.75, 3.62, 11.61], [2.52, 5.56, 12.4], [-11.69, 6.76, 12.71], [1.41, 2.71, 12.98], [-8.06, 7.4, 13.04], [-0.5, 3.19, 13.48], [-0.28, 5.2, 13.86], [-9.63, 9.75, 14.11], [3.54, 5.77, 14.3], [-10.65, 7.01, 14.62], [0.32, 2.93, 15.37], [-10.96, 8.86, 15.42], [0.42, 5.59, 15.91], [2.31, 4.69, 16.08], [-7.84, 6.21, 16.09], [-11.72, 7.51, 16.98], [-9.51, 9.03, 16.98], [-7.62, 8.13, 17.16], [3.76, 4.86, 17.64], [-0.33, 4.61, 17.7], [-8.9, 6.71, 18.45], [-10.74, 7.95, 18.77], [2.43, 3.97, 18.96], [0.27, 2.34, 19.2], [0.49, 4.35, 19.58], [-11.49, 6.32, 20.02], [-8.61, 11.01, 20.09], [-7.87, 6.97, 20.36], [-9.73, 8.16, 20.67], [-9.95, 10.1, 21.44], [1.24, 4.09, 21.5], [-10.88, 6.85, 21.95], [0.48, 1.33, 22.05], [3.3, 6.0, 22.1], [-8.42, 10.14, 23.05], [-10.76, 8.62, 23.09], [0.6, 3.1, 23.2], [0.83, 5.86, 23.64], [4.83, 6.03, 23.71], [-7.74, 7.97, 24.48], [-9.6, 9.17, 24.79], [3.49, 5.13, 25.05], [1.21, 3.63, 25.12], [1.59, 5.62, 25.53], [-10.49, 7.58, 25.96], [-0.36, 6.02, 26.03], [0.42, 1.99, 26.36], [-8.65, 9.43, 26.73], [2.36, 5.32, 27.41], [-8.94, 11.29, 27.44], [-9.88, 8.02, 28.1], [-7.97, 7.16, 28.05], [1.44, 2.4, 28.1], [-9.79, 9.95, 29.27], [-0.5, 5.03, 28.77], [1.52, 4.39, 29.15], [0.68, 1.07, 29.62], [-10.7, 6.75, 29.74], [0.46, 2.96, 30.42], [-8.5, 10.46, 30.9], [-7.57, 6.44, 30.96], [-3.08, 6.32, 7.06], [-1.98, 1.91, 7.81], [-1.38, 3.78, 7.96], [-3.87, 2.6, 7.84], [-3.78, 4.72, 8.24], [-5.62, 5.73, 8.62], [0.29, 7.66, 9.4], [-0.85, 1.6, 9.44], [-6.78, 4.45, 9.8], [-2.62, 5.1, 9.97], [-4.98, 3.54, 10.06], [-3.28, 1.54, 10.92], [-0.49, 6.22, 11.03], [3.69, 6.83, 11.16], [-1.26, 3.48, 11.56], [-3.43, 3.62, 11.61], [-3.66, 5.56, 12.4], [0.67, 6.76, 12.71], [-4.77, 2.71, 12.98], [-0.87, 1.21, 13.04], [-6.68, 3.19, 13.48], [-6.45, 5.2, 13.86], [-2.44, 3.56, 14.11], [-2.63, 5.77, 14.3], [1.7, 7.01, 14.62], [-5.86, 2.93, 15.37], [-3.77, 2.67, 15.42], [-5.76, 5.59, 15.91], [-3.87, 4.69, 16.08], [4.52, 6.21, 16.09], [0.64, 7.51, 16.98], [-2.32, 2.85, 16.98], [-0.43, 1.95, 17.16], [-2.41, 4.86, 17.64], [-6.5, 4.61, 17.7], [3.46, 6.71, 18.45], [-3.55, 1.77, 18.77], [-3.75, 3.97, 18.96], [-0.74, 8.52, 19.2], [-5.68, 4.35, 19.58], [0.86, 6.32, 20.02], [-1.42, 4.83, 20.09], [-0.68, 0.78, 20.36], [-2.54, 1.98, 20.67], [-2.76, 3.92, 21.44], [-4.93, 4.09, 21.5], [1.47, 6.85, 21.95], [-0.53, 7.51, 22.05], [-2.87, 6.0, 22.1], [-1.23, 3.95, 23.05], [-3.57, 2.44, 23.09], [-5.58, 3.1, 23.2], [-5.35, 5.86, 23.64], [-1.34, 6.03, 23.71], [-0.55, 1.79, 24.48], [-2.42, 2.99, 24.79], [-2.69, 5.13, 25.05], [-4.97, 3.63, 25.12], [-4.61, 5.62, 25.57], [1.8, 7.61, 25.94], [-6.54, 6.02, 26.08], [-0.58, 8.22, 26.35], [-1.49, 3.2, 26.74], [-3.76, 5.07, 27.43], [-1.75, 5.14, 27.21], [-2.76, 1.76, 28.06], [-0.86, 0.94, 28.1], [-4.78, 2.38, 28.14], [-2.78, 3.31, 29.72], [-6.54, 5.11, 28.85], [-4.61, 4.37, 29.27], [-0.51, 7.29, 29.56], [1.39, 6.57, 29.84], [-5.86, 2.97, 30.51], [-1.21, 4.21, 30.75], [4.69, 6.34, 30.95], [-5.07, 10.68, 50.57], [-3.33, 9.19, 49.18], [-9.86, 6.82, 49.26], [-12.11, 6.09, 47.8], [-8.08, 5.28, 47.7], [-5.16, 10.74, 46.29], [1.69, 2.19, 46.29], [-9.9, 6.85, 44.53], [-3.33, 9.17, 44.53], [-8.09, 5.3, 42.79], [-12.08, 6.07, 42.79], [1.67, 2.21, 41.32], [-5.12, 10.71, 41.32], [-9.91, 6.85, 39.85], [-3.34, 9.17, 39.85], [-12.09, 6.08, 38.11], [-8.1, 5.3, 38.11], [-5.15, 10.73, 36.4], [1.73, 2.25, 36.21], [-3.36, 9.08, 35.02], [-9.9, 6.73, 34.94], [-11.94, 6.08, 33.38], [-8.14, 5.05, 33.39], [-3.55, 6.93, 31.79], [0.33, 6.05, 50.57], [2.06, 4.55, 49.18], [-4.47, 2.18, 49.26], [-1.55, 7.64, 47.8], [2.48, 6.83, 47.7], [0.24, 6.1, 46.29], [-6.28, 3.73, 46.29], [-4.51, 2.21, 44.53], [2.06, 4.53, 44.53], [2.46, 6.85, 42.79], [-1.52, 7.62, 42.79], [-6.3, 3.76, 41.32], [0.27, 6.08, 41.32], [-4.51, 2.21, 39.85], [2.06, 4.53, 39.85], [-1.53, 7.62, 38.11], [2.46, 6.85, 38.11], [0.3, 6.03, 36.37], [-6.32, 3.81, 36.46], [2.08, 4.59, 34.82], [-4.53, 2.32, 35.02], [-1.57, 7.68, 33.69], [2.4, 6.94, 33.59], [0.26, 6.42, 32.28], [-7.65, 7.59, 50.57], [-5.92, 6.1, 49.18], [-7.28, 9.91, 49.26], [-9.53, 9.18, 47.8], [-5.49, 8.37, 47.7], [-7.74, 7.64, 46.29], [4.27, 5.28, 46.29], [-7.32, 9.94, 44.53], [-5.91, 6.08, 44.53], [-5.51, 8.39, 42.79], [-9.5, 9.17, 42.79], [4.25, 5.3, 41.32], [-7.71, 7.62, 41.32], [-7.32, 9.94, 39.85], [-5.92, 6.08, 39.85], [-9.51, 9.17, 38.11], [-5.52, 8.39, 38.11], [-7.73, 7.65, 36.25], [4.3, 5.28, 36.23], [-5.91, 6.05, 34.81], [-7.23, 9.92, 34.71], [-9.44, 9.39, 33.07], [-5.44, 8.32, 33.46], [-9.61, 6.99, 31.65], [-2.26, 2.95, 50.57], [-0.53, 1.46, 49.18], [-1.88, 5.27, 49.26], [-4.14, 4.55, 47.8], [-0.1, 3.74, 47.7], [-2.35, 3.01, 46.29], [-3.7, 6.83, 46.29], [-1.92, 5.3, 44.53], [-0.52, 1.44, 44.53], [-0.12, 3.76, 42.79], [-4.11, 4.53, 42.79], [-3.72, 6.85, 41.32], [-2.32, 2.98, 41.32], [-1.93, 5.3, 39.85], [-0.53, 1.44, 39.85], [-4.11, 4.53, 38.11], [-0.13, 3.76, 38.11], [-2.23, 2.97, 36.38], [-3.8, 6.79, 36.47], [-0.45, 1.41, 34.75], [-2.0, 5.33, 34.99], [-4.11, 4.54, 33.42], [-0.31, 3.89, 33.28], [-2.27, 1.39, 31.14]], "largest_force_eV_per_A": 0.045}, "notes_on_the_results": {"warnings": ["In₄Sn₃O₁₂'s bare levels, and so the dipole, are those of its partly filled plane, and may be far from a real surface's. So may the line-up, where the crystals hardly bond.", "NaYS₂'s bare levels, and so the dipole, are those of its partly filled plane, and may be far from a real surface's. So may the line-up, where the crystals hardly bond.", "The joined cell has rearranged, moving an atom of Na in NaYS₂ by 4.1 Å, and another search could end elsewhere.", "The crystals have begun to react or mix, and the values include that. These atoms have lost at least half of their shortest bonds to their own crystal, and are bonded to the other: 1 Na of NaYS₂ (from S to O)."]}, "run_times": ["structure search with the learned potential PET-MAD and D3 (324 atoms): 1,732 s on 16 vCPUs (AMD EPYC).", "r²SCAN+rVV10 potentials and edges of a bulk crystal in our DFT code, 2 runs (4 to 38 atoms): 6 to 14 s each on 16 vCPUs (AMD EPYC).", "HSE06 band edges of a bulk crystal in our DFT code (38 atoms): 17 s on 60 vCPUs (AMD EPYC).", "HSE06 band edges of a bulk crystal in our DFT code (4 atoms): 6 s on 16 vCPUs (AMD EPYC).", "r²SCAN+rVV10 relaxation of a slab in our DFT code, 7 runs (96 to 324 atoms): 91 to 1,881 s each on 16 vCPUs (AMD EPYC, Intel Xeon).", "r²SCAN+rVV10 single point of a slab in our DFT code, 3 runs (324 atoms): 330 to 426 s each on 60 vCPUs (AMD EPYC, Intel Xeon).", "r²SCAN+rVV10 single point of a slab in our DFT code, 4 runs (96 to 228 atoms): 75 to 464 s each on 16 vCPUs (AMD EPYC, Intel Xeon)."]}